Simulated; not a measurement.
{"reaction": "HfCp2Cl2 + Si(O)(OSiH3)2 → Hf(OSi(OSiH3)2(cyclo[CHCHCHCHCH]))CpCl2", "site": "Si(O)(OSiH3)2 stands for a silanone, which is an Si=O. The surface is silica.", "what": "Addition across Si=O. It breaks Hf–C, and makes Hf–O and Si–C.", "abbreviations": {"Cp": "cyclopentadienyl, C5H5"}, "about": "In area-selective deposition, unwanted growth often starts at a few sites or flaws of the surface that should stay bare. This is one first reaction at such a site, of a precursor, a fragment of one, an inhibitor, a co-reactant or a by-product. The second reactant is a small molecule that stands for one site of a surface, and its other groups only cap the bonds that would go on into the solid. It's free in the gas, so it lacks the solid's stiffness, crowding and neighbouring sites, and a cap that bends round and binds can set a value or a trend. Each molecule is taken as a monomer, though some dimerise, as many of Al's do. The entropies and rates are those of two free molecules, so they don't give a chance of sticking to a surface. The reaction was listed by rule, so the same pair may react faster in another way, and its molecules may never have been made. A complex may be held by a cap, and needn't be the lowest. Formulas show which atoms were joined at the start, and no multiple bonds.", "method": {"program": "PySCF 2.15.1, in Gaussian basis sets with density fitting. Elements beyond Kr have scalar-relativistic core potentials, and lighter ones no relativity.", "search": "The learned potential OrbMol-v2 searched each molecule's shapes, conformers and spins. It sought the path from random guesses with the bonds half made, and by drawing the free molecules together, and followed each saddle down on both sides. Isomers of one complex are taken to interconvert freely.", "structures": "The lowest few forms of each molecule and the lowest path's saddles were relaxed in ωB97X-D3(BJ), in def2-TZVP with def2-SVP on C and H. So were that path's intermediates, and the reactants' complex and the deepest one where the potential binds them by over 34 kJ/mol, in one whole spin. That functional also gave the harmonic vibrations (by finite differences), the dipoles, the Mayer bond orders and the Hirshfeld charges, whose free atoms are spherical, spin-restricted Hartree–Fock ones.", "energies": "Single points on those structures in def2-TZVPD, with no counterpoise correction. ωB97M-V is the main method, and each molecule has the spin that is lowest in it. Open shells are unrestricted, and so is a singlet saddle, pair's complex or molecule with a partly filled d shell, where ωB97X-D3(BJ) finds that lower. Those states were tested for stability only in that functional, from which the others start. The d⁰ molecules of Cr, Ru and Os were tested too, unless a doubt says otherwise, but are taken as open shells only where all four functionals prefer that by 8 kJ/mol or more, since exact exchange favours it. Other singlet molecules are restricted and untested. r²SCAN has no exact exchange, and usually puts barriers too low. Spin–orbit coupling is left out, but for the levels of free O, OH and halogen atoms, which are from separate first-order PBE0 runs in our DFT code.", "thermal_terms": "Ideal gases at 1 bar, of rigid rotors with unscaled harmonic vibrations, each in one conformer. The entropy of modes under about 100 cm⁻¹ is damped by Grimme's formula. All the methods share these terms.", "rates": "Transition-state theory from the free reactants over each saddle, with Eckart's tunnelling. That is in series with their meeting, as hard spheres 5 Å across, and with the products' parting, by detailed balance with such a meeting (or for a single product, with its falling apart at kT/h). They're forward rates, in the limit of high pressure, with any complex in a steady state. An error of 10 kJ/mol changes one eightfold at 300 °C. The shared entropies' error can be tenfold too, and isn't in the spread."}, "known_errors": ["Against measurements on small molecules, ωB97M-V missed three of our five marks. Its reaction enthalpies are off by 7 kJ/mol on average (8%) in 27 cases with no transition metal, which passed, and by 20 (24%) in 14 with one, which missed. Its 16 rates of abstraction are off threefold on average, which passed. Its 12 other rates are off twentyfold, and their changes between like cases by 106%, which missed. The worst are its only two of transition metals: Ti(NMe2)4 with NH3 is ten million times too slow, for no known reason, and Fe(CO)4 with H2, which changes spin, 20,000 times too fast. Its 20 activation energies are off by 7 kJ/mol (42%), which missed. In that order CCSD(T), which lacks that Ti case, is off by 6%, 16%, elevenfold, eightfold and 21%. Four more cases have no calculated rate. Nearly all the rates are of silanes and germanes, and none is of Mo, W, Ru, Rh or Ir, nor of an exchange between centres, a silylation, an addition to an oxo or a transfer of O.", "In 47 random cases with a rate, most of them small, a separate search from other random starts gave one over ten times higher in 1 (2%), by 300,000 times, and over ten times lower in 2.", "DFT refines only the potential's lowest saddle for a stage, unless that fails. ", "No site's model was checked against a measurement on a surface. So a small difference between two sites may be chance."], "molecules": {"HfCp2Cl2": {"spin": "singlet", "reacting_bonds": ["Hf–C 2.48 Å, order 0.39; summed over that group's 5 donor atoms, 1.80"], "charges_e": ["Hf +0.51"], "dipole_D": 4.73, "symmetry_number": 2}, "Si(O)(OSiH3)2": {"spin": "singlet", "dipole_D": 2.97, "symmetry_number": 2}, "Hf(OSi(OSiH3)2(cyclo[CHCHCHCHCH]))CpCl2": {"spin": "singlet", "reacting_bonds": ["Hf–O 1.93 Å, order 0.99", "Si–C 1.87 Å, order 0.98"], "charges_e": ["Hf +0.63", "Si +0.55"], "dipole_D": 3.45, "symmetry_number": 1}}, "the_parted_bond_in_the_product": "Hf–C 4.00 Å, order 0.03", "reaction_enthalpy_at_298_K_kJ_mol": {"ωB97M-V": -243.2, "PW6B95-D3(BJ)": -232.7, "PBE0-D3(BJ)": -248.8, "r²SCAN-D4": -245.8, "range": "16.1 kJ/mol, 7% of their mean size", "signs": "agree"}, "of_which_zero_point_kJ_mol": 0.4, "reaction_entropy_at_298_K_J_mol_K": -181.2, "ωB97M-V_reaction_free_energy_at_1_bar_kJ_mol": {"100 °C": -174.3, "200 °C": -154.4, "300 °C": -134.4, "400 °C": -114.5}, "paths": [{"whole_spin": "singlet", "tries": 336, "path": "The lowest found. A lower one may exist.", "another_search": "Those tries were in two searches, of which the other found no path.", "stages": [{"saddle_between": "the reactants' complex and the product, by descents on the potential, whose saddle is like this one", "imaginary_mode_cm-1": "85i", "enthalpy_over_the_free_reactants_at_298_K_kJ_mol": {"ωB97M-V": 48.6, "PW6B95-D3(BJ)": 48.9, "PBE0-D3(BJ)": 33.0, "r²SCAN-D4": 29.3, "range": "19.6 kJ/mol, 49% of their mean size", "signs": "agree"}, "of_which_zero_point_kJ_mol": -0.7, "entropy_at_298_K_J_mol_K": -199.2, "parting": ["Hf–C 2.32 Å, order 0.47; summed over that group's 5 donor atoms, 0.74"], "forming": ["Hf–O 3.49 Å, order 0.11", "Si–C 1.97 Å, order 0.67"], "charge_on_the_first_reactants_atoms_e": 0.45, "structure_Å": "Hf 0.00 0.00 0.00; C -0.94 0.96 -3.43; H -1.86 0.72 -3.96; C -0.37 2.21 -3.29; H -0.72 3.13 -3.76; C 0.76 2.10 -2.43; H 1.46 2.90 -2.19; C 0.90 0.79 -1.99; H 1.86 0.37 -1.65; C -0.16 -0.02 -2.70; H -0.75 -0.82 -2.21; C 0.78 -2.27 0.49; H 1.74 -2.54 0.05; C -0.46 -2.41 -0.18; H -0.58 -2.85 -1.17; C -1.48 -1.88 0.66; H -2.54 -1.82 0.43; C -0.86 -1.41 1.85; H -1.37 -0.92 2.68; C 0.53 -1.67 1.75; H 1.28 -1.41 2.50; Cl -1.98 1.26 0.01; Cl 1.46 1.33 1.27; O 1.71 -1.98 -2.31; Si 1.05 -1.33 -3.55; O 1.96 -0.46 -4.60; Si 3.55 -0.06 -4.52; H 3.82 0.92 -5.60; H 4.42 -1.25 -4.70; H 3.87 0.57 -3.21; O 0.04 -2.25 -4.47; Si -0.27 -3.85 -4.32; H -0.94 -4.14 -3.02; H -1.20 -4.24 -5.41; H 0.97 -4.67 -4.41"}], "lowest_complexes_found": [{"what": "the reactants' complex", "enthalpy_over_the_free_reactants_at_298_K_kJ_mol": {"ωB97M-V": -81.0, "PW6B95-D3(BJ)": -81.8, "PBE0-D3(BJ)": -81.4, "r²SCAN-D4": -75.6, "range": "6.2 kJ/mol, 8% of their mean size", "signs": "agree"}, "entropy_at_298_K_J_mol_K": -191.6, "parting": ["Hf–C 2.46 Å, order 0.43; summed over that group's 5 donor atoms, 2.06"], "forming": ["Hf–O 4.03 Å, order 0.00", "Si–C 3.79 Å, order 0.00"], "other_bonds_between_the_two": ["Cl–Si 2.35 Å, order 0.51"], "charge_on_the_first_reactants_atoms_e": 0.4}]}], "rates": {"°C": [100, 200, 300, 400], "log10_rate_constant_cm3_per_molecule_and_s": {"ωB97M-V": [-23.7, -22.2, -21.2, -20.4], "PW6B95-D3(BJ)": [-23.8, -22.2, -21.2, -20.4], "PBE0-D3(BJ)": [-21.5, -20.5, -19.7, -19.2], "r²SCAN-D4": [-21.0, -20.1, -19.4, -18.9], "range": [2.8, 2.1, 1.8, 1.5]}, "ωB97M-V_log10_chance_per_collision": [-14.1, -12.6, -11.6, -10.9], "ωB97M-V_limited_at_300_°C_by": "a saddle", "ωB97M-V_tunnelling_factor_at_the_highest_saddle": [1.0, 1.0, 1.0, 1.0]}, "run_times": ["search over shapes, conformers and spins, with the learned potential OrbMol-v2, 2 runs (12 to 23 atoms): 47 to 182 s each on 4 vCPUs (AMD EPYC).", "ωB97X-D3(BJ) relaxations and vibrations, and single points in four functionals, in PySCF (23 atoms): 2,091 s on 16 vCPUs (AMD EPYC).", "ωB97X-D3(BJ) relaxations and vibrations, and single points in four functionals, in PySCF (12 atoms): 532 s on 8 vCPUs (AMD EPYC).", "search over shapes, conformers and spins, with the learned potential OrbMol-v2 (35 atoms): 405 s on 16 vCPUs (AMD EPYC).", "ωB97X-D3(BJ) relaxations and vibrations, and single points in four functionals, in PySCF (35 atoms): 11,931 s on 32 vCPUs (AMD EPYC).", "search for a reaction's path, with the learned potential OrbMol-v2, 2 runs (35 atoms): 3,401 to 5,528 s each on 16 vCPUs (AMD EPYC).", "ωB97X-D3(BJ) relaxation of a complex, in PySCF (35 atoms): 13,958 s on 32 vCPUs (AMD EPYC).", "ωB97X-D3(BJ) saddle search and vibrations, and single points in four functionals, in PySCF (35 atoms): 7,827 s on 32 vCPUs (AMD EPYC).", "ωB97X-D3(BJ) relaxation of a complex, its vibrations, and single points in four functionals, in PySCF (35 atoms): 11,888 s on 32 vCPUs (AMD EPYC)."]}